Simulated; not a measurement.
{"series": "Wet etching by F⁻, with no further water molecules: Si–NH₂, with NH₂ or OH on the centre", "what_changes": "the number of OH groups on the centre", "about": "These values are gathered from the members' own records, and the series may have further members that aren't given here. A pair of members is compared in the methods that have both. The methods disagree on it if two put it in opposite orders, each by more than any stated margin, and it's otherwise too close to tell if one is within that margin. Signs are counted likewise. A percentage is null where the mean size is within the margin. Agreement between methods doesn't show that they're right.", "quantities": [{"quantity": "the free-energy barrier at 25 °C, in kJ/mol, as the largest rise from the separate reactants, their complex or an intermediate", "methods_and_checks": ["Each cluster is a free molecule, whose name gives the bond that breaks after a dash, or as atoms 1 and 2 of its SMILES, and one step's rate isn't a film's etch rate. The functionals' values are def2-TZVPD single points by PySCF 2.15.1, in SMD water unless another continuum is named, on B3LYP-D4's structures, which a learned potential proposed, and with B3LYP-D4's vibrations. Any CCSD(T) is Psi4 1.11's DLPNO, with MP2's correction to the basis limit and ωB97M-V's solvation. The separate reactants are the cluster alone, and the etchant with its waters, each at 1 mol/L but for water, which is pure. Every method's barrier is along the path whose top is the lowest found by ωB97M-V, though it may start from a minimum beside that path, and every method's highest free energy is on that same path, which needn't be the lowest by the other methods. These calculations missed their check against measurements. ωB97M-V's barriers are 13 kJ/mol (17%) off on average for molecules in water, and order 49 of 53 clearly different pairs rightly, but its differences are about as far off as the measured ones are large. Against films' etch rates it's 27 kJ/mol (30%) off for Si, Ge and their compounds, and 44 (54%) too low for metals' oxides. It orders only 24 of 35 clear pairs of films rightly, and wrongly makes nitride faster than silica in dilute HF, and Ge slower than Si in H₂O₂.", "The continuum alone hydrates a small ion too weakly, so with few waters the separate reactants lie too high, by tens of kJ/mol where there are none, and the levels above them are too low. The barrier can still be much higher, with so little water to carry a proton or hydrate the group that leaves."], "members": [{"member": "Si(NH₂)₃–NH₂", "note": "Associative.", "ωB97M-V": 103.7, "PBE0-D3(BJ)": 109.2, "r²SCAN-D4": 97.5, "LC-ωPBE-D3(BJ)": 126.3, "CCSD(T)": 95.9, "ωB97M-V in C-PCM": 99.2}, {"member": "Si(OH)₃–NH₂", "note": "Associative.", "ωB97M-V": 53.3, "PBE0-D3(BJ)": 60.6, "r²SCAN-D4": 54.5, "LC-ωPBE-D3(BJ)": 58.3, "CCSD(T)": 56.9, "ωB97M-V in C-PCM": 72.1}], "agreement": {"margin": 4.0, "all methods": {"on_each_member's_sign": {"agree": 2, "disagree": 0}, "on_each_pair's_order": {"agree": 1, "disagree": 0}}, "PBE0-D3(BJ) against ωB97M-V": {"on_each_member's_sign": {"agree": 2, "disagree": 0}, "on_each_pair's_order": {"agree": 1, "disagree": 0}, "mean_difference": 6.4, "mean_absolute_difference_as_percent_of_the_mean_size": 8.2, "mean_absolute_difference_in_changes_between_members_as_percent_of_their_mean_size": 3.6}, "r²SCAN-D4 against ωB97M-V": {"on_each_member's_sign": {"agree": 2, "disagree": 0}, "on_each_pair's_order": {"agree": 1, "disagree": 0}, "mean_difference": -2.5, "mean_absolute_difference_as_percent_of_the_mean_size": 4.7, "mean_absolute_difference_in_changes_between_members_as_percent_of_their_mean_size": 14.7}, "LC-ωPBE-D3(BJ) against ωB97M-V": {"on_each_member's_sign": {"agree": 2, "disagree": 0}, "on_each_pair's_order": {"agree": 1, "disagree": 0}, "mean_difference": 13.8, "mean_absolute_difference_as_percent_of_the_mean_size": 17.6, "mean_absolute_difference_in_changes_between_members_as_percent_of_their_mean_size": 34.9}, "CCSD(T) against ωB97M-V": {"on_each_member's_sign": {"agree": 2, "disagree": 0}, "on_each_pair's_order": {"agree": 1, "disagree": 0}, "mean_difference": -2.1, "mean_absolute_difference_as_percent_of_the_mean_size": 7.3, "mean_absolute_difference_in_changes_between_members_as_percent_of_their_mean_size": 22.6}, "ωB97M-V in C-PCM against ωB97M-V": {"on_each_member's_sign": {"agree": 2, "disagree": 0}, "on_each_pair's_order": {"agree": 1, "disagree": 0}, "mean_difference": 7.15, "mean_absolute_difference_as_percent_of_the_mean_size": 14.8, "mean_absolute_difference_in_changes_between_members_as_percent_of_their_mean_size": 46.2}}}, {"quantity": "the path's highest free energy above the separate reactants at 25 °C, in kJ/mol", "methods_and_checks": ["Each cluster is a free molecule, whose name gives the bond that breaks after a dash, or as atoms 1 and 2 of its SMILES, and one step's rate isn't a film's etch rate. The functionals' values are def2-TZVPD single points by PySCF 2.15.1, in SMD water unless another continuum is named, on B3LYP-D4's structures, which a learned potential proposed, and with B3LYP-D4's vibrations. Any CCSD(T) is Psi4 1.11's DLPNO, with MP2's correction to the basis limit and ωB97M-V's solvation. The separate reactants are the cluster alone, and the etchant with its waters, each at 1 mol/L but for water, which is pure. Every method's barrier is along the path whose top is the lowest found by ωB97M-V, though it may start from a minimum beside that path, and every method's highest free energy is on that same path, which needn't be the lowest by the other methods. These calculations missed their check against measurements. ωB97M-V's barriers are 13 kJ/mol (17%) off on average for molecules in water, and order 49 of 53 clearly different pairs rightly, but its differences are about as far off as the measured ones are large. Against films' etch rates it's 27 kJ/mol (30%) off for Si, Ge and their compounds, and 44 (54%) too low for metals' oxides. It orders only 24 of 35 clear pairs of films rightly, and wrongly makes nitride faster than silica in dilute HF, and Ge slower than Si in H₂O₂.", "The continuum alone hydrates a small ion too weakly, so with few waters the separate reactants lie too high, by tens of kJ/mol where there are none, and the levels above them are too low. The barrier can still be much higher, with so little water to carry a proton or hydrate the group that leaves."], "members": [{"member": "Si(NH₂)₃–NH₂", "ωB97M-V": 103.7, "PBE0-D3(BJ)": 109.2, "r²SCAN-D4": 97.5, "LC-ωPBE-D3(BJ)": 126.3, "CCSD(T)": 95.9, "ωB97M-V in C-PCM": 99.2}, {"member": "Si(OH)₃–NH₂", "ωB97M-V": 22.0, "PBE0-D3(BJ)": 24.1, "r²SCAN-D4": 12.6, "LC-ωPBE-D3(BJ)": 28.8, "CCSD(T)": 23.2, "ωB97M-V in C-PCM": 41.8}], "agreement": {"margin": 4.0, "all methods": {"on_each_member's_sign": {"agree": 2, "disagree": 0}, "on_each_pair's_order": {"agree": 1, "disagree": 0}}, "PBE0-D3(BJ) against ωB97M-V": {"on_each_member's_sign": {"agree": 2, "disagree": 0}, "on_each_pair's_order": {"agree": 1, "disagree": 0}, "mean_difference": 3.8, "mean_absolute_difference_as_percent_of_the_mean_size": 6.0, "mean_absolute_difference_in_changes_between_members_as_percent_of_their_mean_size": 4.2}, "r²SCAN-D4 against ωB97M-V": {"on_each_member's_sign": {"agree": 2, "disagree": 0}, "on_each_pair's_order": {"agree": 1, "disagree": 0}, "mean_difference": -7.8, "mean_absolute_difference_as_percent_of_the_mean_size": 12.4, "mean_absolute_difference_in_changes_between_members_as_percent_of_their_mean_size": 3.9}, "LC-ωPBE-D3(BJ) against ωB97M-V": {"on_each_member's_sign": {"agree": 2, "disagree": 0}, "on_each_pair's_order": {"agree": 1, "disagree": 0}, "mean_difference": 14.7, "mean_absolute_difference_as_percent_of_the_mean_size": 23.4, "mean_absolute_difference_in_changes_between_members_as_percent_of_their_mean_size": 19.3}, "CCSD(T) against ωB97M-V": {"on_each_member's_sign": {"agree": 2, "disagree": 0}, "on_each_pair's_order": {"agree": 1, "disagree": 0}, "mean_difference": -3.3, "mean_absolute_difference_as_percent_of_the_mean_size": 7.2, "mean_absolute_difference_in_changes_between_members_as_percent_of_their_mean_size": 11.0}, "ωB97M-V in C-PCM against ωB97M-V": {"on_each_member's_sign": {"agree": 2, "disagree": 0}, "on_each_pair's_order": {"agree": 1, "disagree": 0}, "mean_difference": 7.65, "mean_absolute_difference_as_percent_of_the_mean_size": 19.3, "mean_absolute_difference_in_changes_between_members_as_percent_of_their_mean_size": 29.7}}}]}